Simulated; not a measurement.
{"subject": "a clean grain boundary", "material": "MoSi2 (C11b)", "boundary": "(3 3 10)[1-10] symmetric tilt boundary", "method": "Plane-wave PAW DFT in our DFT code, at 0 K, without vibrations or spin–orbit coupling. The cell is a periodic bicrystal of 144 atoms, with two equivalent boundaries about 13 Å apart. r²SCAN relaxed its atoms (to 0.01 eV/Å, from a shaken start in place of the program's test for saddles) and its third vector, with the other two held at r²SCAN's bulk lattice. The boundary's energy is the bicrystal's excess over the perfect crystal, on the same k-points in the plane. The work of separation is the energy to part one boundary into two faces in the same repeat, so it has no plastic work and no larger reconstruction. The faces are as the cut leaves them, and may keep part of the boundary. r²SCAN relaxed the faces on a coarser mesh, and their energy is on the bicrystal's. The values in PBEsol and RPBE are single points on r²SCAN's structures, scaled evenly to each method's own bulk volume. The bicrystal's mesh has 48 k-points, a Gaussian smearing of 0.15 eV is extrapolated to none, and the smooth cutoff's middle is 450 eV in r²SCAN, 450 eV in PBEsol and 450 eV in RPBE. The search for lower electronic states was on for these energies.", "search": "Potentials only proposed the structures. 3,396 trials, many with annealing, varied the grains' slide and the boundary's number of atoms, in one coincidence cell alone, at the crystal's own composition. Most ran on the learned potential NEP89, and the learned potential PET-MAD ranked the best. The first two searches, which were independent, ended on the same energy. r²SCAN relaxed 3 candidates, and this is the lowest that ended soundly, or the simplest within 0.003 J/m² plus 0.7% of it. The cut is the weakest that the potential found among 115 flat and wavy ones, with the two weakest compared in r²SCAN.", "lab_check": "Our energies of conducting compounds' boundaries have no lab check, as we found no usable measurement.", "our_tests": "These are of samples from all our crystals. Of 62 boundaries searched again, about three times as long and from other seeds, 4 fell by 3 to 5% in energy and no other by over 1%. In 30, grains 1.7 times as thick changed the energy by 1.3% on average (at most 6.5%), and the excess volume by 0.03 Å (10% of its mean). Relaxing 13 again, with no symmetry and the program's own tolerances and test for saddles, left 12 within 0.5%, while one grain of the other transformed. On six, VASP's r²SCAN was within 3% of our DFT code's in the work of separation, and in the energy within 4%, or 0.003 J/m² for a twin of 0.02.", "doubts": ["Its work of separation is an upper bound, as a larger repeat or a further search may find a weaker cut."], "geometry": {"relation": "The upper grain is the lower one turned by 180° about the boundary's normal.", "disorientation_deg": 88, "lower_grain's_directions": {"x": "[1-10]", "y": "[55-3]"}, "r²SCAN_lattice_constants_A": [3.202, 3.202, 7.818], "in_series": ["symmetric tilt about [1-10], at 92° (the tilt angle, which is 0° on (001))"]}, "boundary_energy_J_m2": {"r²SCAN": 2.163, "PBEsol": 2.2, "RPBE": 1.973}, "work_of_separation_J_m2": {"r²SCAN": 3.31, "PBEsol": 3.68, "RPBE": 2.81}, "agreement": "The methods agree on the sign of the boundary's energy, and span 10% of r²SCAN's value. The methods agree on the sign of the work of separation, and span 26% of r²SCAN's value.", "r²SCAN_plain_faces": {"about": "r²SCAN relaxed the perfect crystal's slab, 14 Å thick or more and in its smallest repeat, at the flat cut on this plane that the potential found weakest. Where the grains' planes differ, it's the mean of their two slabs. The work to those faces is the work of that cleaving less the boundary's energy.", "work_of_cleaving_the_perfect_crystal_J_m2": 5.48, "work_of_separation_to_those_faces_J_m2": 3.32}, "r²SCAN_form": {"about": "A bond joins unlike atoms within 3.28 Å, so any between like atoms go uncounted. An atom is disturbed if its nearest shells, of twelve or more atoms, lie, as a root mean square, over a tenth of the shortest bond from their places in either grain. A hole's radius is the distance from its middle to the nearest nucleus. Counts are for one boundary.", "excess_volume_A3_per_A2": 0.26, "repeat_in_coincidence_cells": 1, "repeat's_area_A2": 73.8, "the_boundary's_plane_is": "no mirror or glide plane", "disturbed_atoms_per_nm2": 40.6, "net_bonds_missing_per_nm2": 13.5, "bonds_cut_in_separation_per_nm2": 24.4, "shortest_distances_A": {"bicrystal": {"Mo–Mo": 2.95, "Mo–Si": 2.42, "Si–Si": 2.3}, "bulk": {"Mo–Mo": 3.2, "Mo–Si": 2.6, "Si–Si": 2.58}}, "roomiest_hole's_radius_A": {"bicrystal": 2.15, "bulk": 1.73}}, "r²SCAN_sites": {"about": "The 12 most disturbed of the boundary's unlike sites, and then the bulk's.", "columns": ["element", "height_over_the_boundary_A", "in_each_repeat", "bonds", "shortest_bond_A", "mean_bond_A", "voronoi_volume_A3", "bader_charge_e"], "rows": [["Si", 0.25, 2, 5, 2.51, 2.69, 13.9, -0.27], ["Si", 0.71, 2, 4, 2.42, 2.65, 14.4, -0.02], ["Si", 0.28, 2, 3, 2.47, 2.54, 14.6, -0.05], ["Mo", 1.46, 2, 9, 2.47, 2.62, 14.5, 0.19], ["Mo", 0.5, 2, 8, 2.42, 2.53, 13.7, 0.11], ["Mo", 0.97, 2, 9, 2.5, 2.6, 14.2, 0.27], ["Si", 1.3, 2, 5, 2.45, 2.62, 14.0, -0.07], ["Si", 1.68, 2, 5, 2.53, 2.56, 14.3, -0.28], ["Si", 1.07, 2, 5, 2.51, 2.68, 14.3, -0.12], ["Si", 2.33, 2, 5, 2.53, 2.59, 13.1, -0.07], ["Si", 2.38, 2, 4, 2.53, 2.59, 14.6, -0.09], ["Si", 2.03, 2, 4, 2.51, 2.57, 13.2, -0.12], ["Mo", "bulk", null, 10, 2.6, 2.61, 13.3, 0.16], ["Si", "bulk", null, 5, 2.6, 2.61, 13.4, -0.08]]}, "r²SCAN_other_forms": [{"repeat_in_coincidence_cells": 1, "boundary_energy_J_m2": 2.298, "excess_volume_A3_per_A2": 0.3}, {"repeat_in_coincidence_cells": 1, "boundary_energy_J_m2": 2.406, "excess_volume_A3_per_A2": 0.33}], "r²SCAN_structure": {"about": "The relaxed bicrystal, in Cartesian Å. One boundary lies at z = 13.29, and the other at about 0.", "cell": [[4.528, 0.0, 0.0], [0.0, 16.299, 0.0], [0.0, 0.0, 26.58]], "atoms": ["Si 0.58 14.65 0.25", "Si 3.44 4.29 0.28", "Mo 1.60 0.71 0.50", "Si 2.15 10.34 0.71", "Mo 3.93 6.64 0.97", "Si 1.52 3.16 1.07", "Si 3.76 16.19 1.30", "Mo 1.61 12.71 1.46", "Si 3.94 9.13 1.68", "Si 1.64 5.83 2.03", "Mo 3.80 2.33 2.03", "Si 1.68 15.20 2.33", "Si 3.91 11.87 2.38", "Mo 1.67 8.30 2.53", "Si 3.90 4.80 2.75", "Si 1.56 1.39 2.95", "Mo 3.88 14.27 3.18", "Si 1.61 10.82 3.26", "Si 3.90 7.35 3.45", "Mo 1.62 3.91 3.63", "Si 3.87 0.45 3.87", "Si 1.63 13.31 4.01", "Mo 3.89 9.88 4.15", "Si 1.64 6.44 4.43", "Si 3.88 2.97 4.54", "Mo 1.61 15.83 4.79", "Si 3.89 12.37 4.93", "Si 1.63 8.95 5.05", "Mo 3.89 5.48 5.28", "Si 1.62 2.02 5.49", "Si 3.89 14.88 5.65", "Mo 1.62 11.43 5.82", "Si 3.89 7.99 5.99", "Si 1.62 4.55 6.18", "Mo 3.88 1.10 6.39", "Si 1.62 13.93 6.59", "Si 3.89 10.52 6.70", "Mo 1.62 7.05 6.90", "Si 3.89 3.60 7.11", "Si 1.62 0.16 7.29", "Mo 3.89 13.02 7.47", "Si 1.62 9.57 7.64", "Si 3.88 6.13 7.80", "Mo 1.63 2.67 8.01", "Si 3.89 15.50 8.24", "Si 1.62 12.08 8.36", "Mo 3.88 8.62 8.50", "Si 1.62 5.18 8.75", "Si 3.90 1.71 8.86", "Mo 1.62 14.57 9.14", "Si 3.89 11.14 9.28", "Si 1.61 7.70 9.42", "Mo 3.88 4.24 9.66", "Si 1.64 0.80 9.84", "Si 3.88 13.63 10.03", "Mo 1.62 10.18 10.11", "Si 3.83 6.76 10.34", "Si 1.63 3.35 10.54", "Mo 3.94 16.15 10.76", "Si 1.64 12.58 10.91", "Si 3.95 9.25 10.96", "Mo 1.54 5.82 11.26", "Si 3.90 2.32 11.26", "Si 1.68 15.32 11.61", "Mo 3.88 11.74 11.83", "Si 1.50 8.26 11.99", "Si 3.78 4.99 12.22", "Mo 1.66 1.51 12.32", "Si 4.41 14.11 12.58", "Mo 3.86 7.44 12.79", "Si 1.17 3.86 13.01", "Si 2.84 9.80 13.04", "Si 3.95 1.65 13.54", "Si 1.09 12.01 13.57", "Mo 2.93 15.59 13.79", "Si 2.38 5.96 14.00", "Mo 0.60 9.66 14.26", "Si 3.01 13.14 14.36", "Si 0.77 0.11 14.59", "Mo 2.91 3.59 14.75", "Si 0.58 7.17 14.97", "Si 2.89 10.47 15.32", "Mo 0.72 13.97 15.32", "Si 2.84 1.10 15.62", "Si 0.62 4.43 15.67", "Mo 2.85 8.00 15.82", "Si 0.63 11.50 16.04", "Si 2.96 14.90 16.24", "Mo 0.65 2.03 16.47", "Si 2.92 5.48 16.55", "Si 0.63 8.95 16.74", "Mo 2.91 12.39 16.92", "Si 0.66 15.85 17.16", "Si 2.90 2.99 17.30", "Mo 0.64 6.42 17.44", "Si 2.89 9.86 17.72", "Si 0.65 13.33 17.83", "Mo 2.91 0.47 18.08", "Si 0.64 3.93 18.22", "Si 2.90 7.35 18.34", "Mo 0.64 10.82 18.57", "Si 2.91 14.28 18.78", "Si 0.64 1.42 18.94", "Mo 2.91 4.87 19.11", "Si 0.64 8.31 19.28", "Si 2.90 11.75 19.47", "Mo 0.64 15.20 19.68", "Si 2.91 2.37 19.88", "Si 0.64 5.78 19.99", "Mo 2.91 9.25 20.19", "Si 0.64 12.70 20.40", "Si 2.90 16.14 20.58", "Mo 0.64 3.28 20.76", "Si 2.90 6.73 20.93", "Si 0.65 10.17 21.09", "Mo 2.90 13.63 21.30", "Si 0.64 0.80 21.53", "Si 2.91 4.22 21.65", "Mo 0.65 7.68 21.79", "Si 2.91 11.12 22.04", "Si 0.63 14.59 22.15", "Mo 2.90 1.73 22.43", "Si 0.64 5.16 22.57", "Si 2.92 8.60 22.71", "Mo 0.65 12.06 22.95", "Si 2.89 15.50 23.13", "Si 0.65 2.67 23.32", "Mo 2.91 6.12 23.40", "Si 0.70 9.54 23.63", "Si 2.89 12.95 23.83", "Mo 0.59 0.15 24.05", "Si 2.89 3.72 24.20", "Si 0.58 7.05 24.25", "Mo 2.99 10.48 24.55", "Si 0.63 13.98 24.55", "Si 2.85 0.98 24.90", "Mo 0.65 4.56 25.12", "Si 3.03 8.04 25.28", "Si 0.74 11.31 25.51", "Mo 2.86 14.79 25.61", "Si 0.11 2.19 25.87", "Mo 0.67 8.86 26.08", "Si 3.35 12.43 26.30", "Si 1.69 6.50 26.33"]}, "notes_on_the_results": {"doubts": ["In r²SCAN the cleaved cell is spin-polarised."]}, "run_times": ["search for the boundary's low forms, on the learned potential NEP89 (in LAMMPS) and the learned potential PET-MAD, 2 runs: 1,483 to 1,488 s each on 16 vCPUs (AMD EPYC).", "r²SCAN relaxation of the bulk, in our DFT code (3 atoms): 138 s on 16 vCPUs (AMD EPYC).", "r²SCAN relaxation of one form of the boundary, with single points of it and of the perfect crystal, in our DFT code, 3 runs (144 atoms): 157 to 654 s each on 32 vCPUs (AMD EPYC).", "r²SCAN single points of the bicrystal and the perfect crystal, in our DFT code, 3 runs (144 atoms): 653 to 1,531 s each on 32 vCPUs (AMD EPYC, AMD EPYC 9755, Intel Xeon).", "search for the weakest cut, on the learned potential PET-MAD (144 atoms): 112 s on 16 vCPUs (AMD EPYC).", "r²SCAN relaxation and single point of the cleaved cell, in our DFT code, 2 runs (144 atoms): 5,914 to 11,907 s each on 32 vCPUs (Intel Xeon).", "PBEsol relaxation of the bulk, in our DFT code (3 atoms): 99 s on 16 vCPUs (AMD EPYC).", "PBEsol single points of the bicrystal and the perfect crystal, in our DFT code (144 atoms): 367 s on 32 vCPUs (AMD EPYC 9755).", "PBEsol single point of the cleaved cell, in our DFT code (144 atoms): 733 s on 32 vCPUs (AMD EPYC 9755).", "RPBE relaxation of the bulk, in our DFT code (3 atoms): 151 s on 16 vCPUs (AMD EPYC).", "RPBE single points of the bicrystal and the perfect crystal, in our DFT code (144 atoms): 159 s on 32 vCPUs (AMD EPYC).", "RPBE single point of the cleaved cell, in our DFT code (144 atoms): 1,540 s on 32 vCPUs (AMD EPYC 9755).", "search for the perfect crystal's weakest flat cut, on the learned potential PET-MAD (78 atoms): 84 s on 8 vCPUs (AMD EPYC).", "r²SCAN relaxation and single point of the cleaved cell, in our DFT code (78 atoms): 1,396 s on 16 vCPUs (Intel Xeon 6975P-C)."]}